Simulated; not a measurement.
{"property": "cleavage with guests", "host": "Ir", "host_structure": "fcc", "plane": "(1 1 1)", "guest": "H between sites", "coverage": "5.21 per nm², which is 1 in 3 of the plane's own cells", "series": ["The cleavage of fcc Ir on (1 1 1), with guests between sites, 1 in 3 cells", "The cleavage of fcc Ir on (1 1 1), with H between sites"], "definition": "The guests lie in an ordered sheet at the cut. The work of separation is the energy to part the crystal at a cut, per unit area, and so is the sum of the two new faces' energies. The rigid one moves the two sides apart with no atom relaxed, and the traction is its slope with the opening. The relaxed work's change for each guest is the guest's energy on the new face less that in the crystal, which is the segregation energy in Rice and Wang's theory of embrittlement. A negative one weakens the crystal. The number of guests is fixed, as in a fast fracture, and every cell is neutral. The relaxed work takes them from their lowest form in the crystal to their lowest on a face, and the rigid one parts the crystal as it has relaxed around them. The rigid values are those of one cut. The cut one layer further along, or one that leaves the guests on the other half, can be weaker. Other defects of the same atoms in the crystal, such as a guest on a host atom's site, with that atom pushed out, weren't searched, and may be lower. The z axis is the plane's normal, so a slab's upper face is (1 1 1).", "method": "r²SCAN in VASP 6.6.1 (a patched build), on 21 sites that are 15.5 Å thick, in a cell of 4.71 × 4.71 Å at 60°, with about 12.5 Å of vacuum once they're apart. The learned potential PET-MAD ranked the plane's cuts, of which r²SCAN's lowest was taken, and searched the clean faces for a reconstruction in this cell. It then relaxed the guest from a grid over the faces and from just under them, and from the crystal's empty spheres near the cut, in 128 relaxations. r²SCAN relaxed the lowest forms, and every value and structure here is DFT's. In the crystal the plane's lattice and the cell's lean were held, and its height relaxed on the coarser mesh, so the traction at no opening isn't quite zero. The guest was given no moment of its own in its relaxations. In the guest's relaxations, the host's own atoms were given moments only on a face whose clean form has some. Proposed forms in which a layer peels off, or a whole dense plane of a clean face slides onto other sites, were left out, since in a metastable crystal they begin another phase. The slab's middle, with 3 of its atoms, was held as in the crystal. The rest was relaxed on 36 k-points, and the energy is on 100 k-points, with Methfessel–Paxton smearing of 0.16 eV and, where its faces differ, a dipole correction. A relaxation had that only if the slab has a gap and its two vacuum levels differ by over 1 eV. The closed cell has the same points in the plane, and its cut was opened by lengthening its third vector, with fewer points along that as it opens, which can move the curve's tail by up to 3% of the work. All values are from plane waves to 600 eV and the PAW datasets Ir_sv_GW and H_GW. Stresses were corrected for the basis's Pulay stress. Moments, parallel on each face, were tried on any d elements among the atoms that lose bonds. A magnetic state is given if it's over 4 meV lower, so where moments are just setting in, a traction can be too high by a few per cent of the peak. PBEsol, RPBE and r²SCAN+rVV10 repeated the key energies, and the traction at r²SCAN's peak, as single points on its structures, strained to their own lattices, but for r²SCAN+rVV10, which is on r²SCAN's. The other functionals had the starting moments of r²SCAN's magnetic states, and tried no others. Bader's charges are from critic2. Neighbours are listed out to 3.32 Å, or to 1.22 times the nearest one's distance if that is more, and gaps are those on the k-mesh. There is no spin–orbit coupling, zero-point motion or temperature.", "known_errors": "On the cases calculated so far, the main method passed its check against published measurements, most of them taken from abstracts or at second hand: against hydrogen's measured heats of adsorption on metals, less those of solution, the sign was right in 16 of 16. The size was off by 27% (0.19 eV) at the median of 16, and typically 1.3 times the measured one, and the order was right in 96% of the pairs whose measurements differ by over 30%. In a few tests, a finer k-mesh, a thicker slab or single points in a second code, our DFT code, moved a guest's change in the relaxed work by about 0.01 eV, or under 1% of its cell's work. A harder search of 9 random cases moved none by over 0.01 eV. Those forms are included, but a face, or a guest on a site, may have a lower one too. The changes in the rigid work and the traction depend far more on the guest's form, and on how it lies to the cut: with N in AlN, two equally low forms give the first as 0.0 and −1.0 eV. ", "change_in_the_relaxed_work_eV_per_guest": {"r2SCAN": -1.62, "PBEsol": -1.43, "RPBE": -1.48, "r2SCAN+rVV10": -1.62}, "agreement_on_that_change": "The methods agree on the sign. They span 0.19 eV, or 12% of their mean size.", "change_in_the_relaxed_work_percent": {"r2SCAN": -26.8, "PBEsol": -22.5, "RPBE": -29.0, "r2SCAN+rVV10": -22.8}, "change_in_the_rigid_work_eV_per_guest": {"r2SCAN": -1.42, "PBEsol": -1.35, "RPBE": -1.29, "r2SCAN+rVV10": -1.43}, "change_in_the_peak_traction_percent": {"r2SCAN": -20.0, "PBEsol": -18.3, "RPBE": -19.7, "r2SCAN+rVV10": -19.0}, "agreement_on_the_traction's_change": "The methods agree on the sign. They span 1.7 percentage points, or 9% of their mean size.", "relaxed_work_of_separation_J_per_m2": {"with_guests": {"r2SCAN": 3.7, "PBEsol": 4.13, "RPBE": 2.95, "r2SCAN+rVV10": 4.56}, "clean": {"r2SCAN": 5.05, "PBEsol": 5.34, "RPBE": 4.16, "r2SCAN+rVV10": 5.91}}, "peak_traction_GPa": {"with_guests": {"r2SCAN": 34.3, "PBEsol": 36.8, "RPBE": 30.2, "r2SCAN+rVV10": 36.9}, "clean": {"r2SCAN": 42.9, "PBEsol": 45.1, "RPBE": 37.6, "r2SCAN+rVV10": 45.5}}, "cut": {"bonds_broken_in_the_cell": "9 Ir–Ir of 2.72 Å", "outermost_atoms": "3 Ir on both faces", "gap_between_its_atomic_planes_ang": 2.22}, "perfect_crystal_r2SCAN": {"space_group": "Fm-3m (225)", "conventional_cell_to_which_the_indices_refer": {"a_ang": 3.843}, "atoms": [{"element": "Ir", "neighbours_ang": "12 Ir at 2.718", "bader_charge_e": 0.0}]}, "guest_in_the_crystal_r2SCAN": {"distance_from_the_cut's_middle_ang": 0.0, "neighbours_ang": "2 Ir at 1.956, 2 Ir at 1.970, 2 Ir at 1.985, 2 Ir at 3.296, 2 Ir at 3.313", "bader_charge_e": -0.01, "expansion_along_the_normal_ang": 0.07, "starts_on_the_coarser_mesh": [{"start": "one of the search's", "ended": "as the one given"}, {"start": "one of the search's", "energy_eV": 0.14, "distance_from_the_cut's_middle_ang": 0.48, "neighbours_ang": "1 Ir at 1.744, 3 Ir at 1.780, 3 Ir at 3.129, 6 Ir at 3.167, 3 Ir at 3.293"}, {"start": "a shake of the best", "energy_eV": 0.0}], "structure": {"cell_ang": [[4.077, -2.354, 0.0], [4.077, 2.354, 0.0], [-1.359, 0.785, 15.601]], "atoms_ang": ["Ir 1.389 0.752 1.133", "Ir 2.720 1.552 3.347", "Ir 4.080 2.335 5.565", "Ir 5.438 3.120 7.784", "Ir 6.797 3.906 10.004", "Ir 8.157 4.688 12.222", "Ir 9.489 5.490 14.435", "Ir 4.080 0.797 1.133", "Ir 5.437 1.551 3.347", "Ir 6.797 2.336 5.564", "Ir 8.157 3.122 7.784", "Ir 9.514 3.905 10.004", "Ir 10.874 4.690 12.215", "Ir 12.259 5.490 14.436", "Ir 6.770 0.751 1.134", "Ir 8.156 1.551 3.353", "Ir 9.516 2.336 5.565", "Ir 10.873 3.119 7.784", "Ir 12.233 3.905 10.004", "Ir 13.593 4.689 12.222", "Ir 14.951 5.442 14.434", "H 2.710 -0.036 15.585"]}}, "guest_on_a_face_r2SCAN": {"face": "upper", "height_over_the_host's_outermost_atom_ang": 1.58, "neighbours_ang": "1 Ir at 1.584, 2 Ir at 3.172, 2 Ir at 3.195, 2 Ir at 3.216", "bader_charge_e": -0.06, "work_function_eV": {"upper_face": 5.49, "lower_face": 5.52}, "starts_on_the_coarser_mesh": [{"start": "one of the search's", "ended": "as the one given"}, {"start": "one of the search's", "energy_eV": 0.13, "face": "upper", "height_over_the_host's_outermost_atom_ang": 1.01, "neighbours_ang": "3 Ir at 1.894, 3 Ir at 3.269"}, {"start": "one of the search's", "energy_eV": 0.18, "face": "upper", "height_over_the_host's_outermost_atom_ang": 1.0, "neighbours_ang": "3 Ir at 1.882, 1 Ir at 3.199, 3 Ir at 3.270"}, {"start": "a shake of the best", "energy_eV": 0.0}], "structure": {"cell_ang": [[4.077, -2.354, 0.0], [4.077, 2.354, 0.0], [0.0, 0.0, 25.8]], "atoms_ang": ["Ir 1.359 0.785 6.313", "Ir 2.720 1.570 8.476", "Ir 4.079 2.355 10.682", "Ir 5.436 3.139 12.907", "Ir 6.791 3.922 15.129", "Ir 8.155 4.709 17.345", "Ir 9.514 5.491 19.590", "Ir 4.077 0.785 6.303", "Ir 5.436 1.567 8.476", "Ir 6.793 2.355 10.681", "Ir 8.154 3.139 12.907", "Ir 9.512 3.927 15.129", "Ir 10.870 4.709 17.344", "Ir 12.231 5.492 19.495", "Ir 6.795 0.785 6.303", "Ir 8.152 1.570 8.476", "Ir 9.513 2.352 10.682", "Ir 10.871 3.139 12.907", "Ir 12.232 3.922 15.129", "Ir 13.589 4.706 17.345", "Ir 14.949 5.492 19.495", "H 1.385 0.770 21.173"]}}, "clean_slab_r2SCAN": {"work_function_eV": 5.53, "largest_move_from_the_crystal's_sites_ang": 0.06}, "rigid_opening_with_guests_r2SCAN": {"columns": ["opening_ang", "energy_J_per_m2", "traction_GPa"], "rows": ["0 | 0.0 | 0.08", "0.25 | 0.457 | 30.4", "0.45 | 1.126 | 34.3", "0.65 | 1.781 | 30.5", "0.9 | 2.447 | 22.8", "1.4 | 3.255 | 10.7", "2.2 | 3.735 | 3.05", "apart | 3.945 | –"]}, "rigid_opening_clean_r2SCAN": {"columns": ["opening_ang", "energy_J_per_m2", "traction_GPa"], "rows": ["0 | 0.0 | 0.31", "0.25 | 0.57 | 37.3", "0.45 | 1.399 | 42.9", "0.65 | 2.228 | 38.9", "0.9 | 3.093 | 30.1", "1.4 | 4.184 | 14.9", "2.2 | 4.861 | 4.14", "apart | 5.132 | –"]}, "run_times": ["r²SCAN relaxation of the crystal, in VASP (1 atoms): 229 s on 16 vCPUs (AMD EPYC).", "a search of cuts and their faces on the learned potential PET-MAD (7 atoms): 72 s on 16 vCPUs (Intel Xeon).", "r²SCAN relaxation of a slab, in VASP (7 atoms): 129 s on 16 vCPUs (AMD EPYC).", "r²SCAN trial of moments, in VASP (7 atoms): 237 s on 16 vCPUs (Intel Xeon).", "r²SCAN relaxation of a slab, from a shake, in VASP (7 atoms): 463 s on 16 vCPUs (Intel Xeon).", "a search of faces in a wider cell on the learned potential PET-MAD (21 atoms): 110 s on 16 vCPUs (AMD EPYC).", "r²SCAN relaxation of a slab, in VASP, 4 runs (21 to 22 atoms): 417 to 1,065 s each on 32 vCPUs (AMD EPYC, Intel Xeon).", "r²SCAN trial of moments, in VASP (21 atoms): 662 s on 32 vCPUs (AMD EPYC).", "r²SCAN relaxation of a slab, from a shake, in VASP, 2 runs (21 to 22 atoms): 1,767 to 1,967 s each on 32 vCPUs (AMD EPYC).", "a search of a guest's sites on the learned potential PET-MAD (21 atoms): 53 s on 16 vCPUs (Intel Xeon).", "r²SCAN single point of the closed cell, in VASP, 3 runs (21 to 22 atoms): 238 to 1,289 s each on 32 vCPUs (AMD EPYC, Intel Xeon).", "r²SCAN single point of a slab, in VASP, 4 runs (21 to 22 atoms): 384 to 5,038 s each on 32 vCPUs (AMD EPYC).", "r²SCAN single point of a partly opened cut, in VASP, 12 runs (21 to 22 atoms): 643 to 2,169 s each on 32 vCPUs (AMD EPYC, Intel Xeon).", "PBEsol relaxation of the crystal, in VASP (1 atoms): 30 s on 16 vCPUs (AMD EPYC).", "PBEsol single point of the closed cell, in VASP, 2 runs (21 to 22 atoms): 324 to 1,156 s each on 32 vCPUs (AMD EPYC, Intel Xeon).", "PBEsol single point of a slab, in VASP, 4 runs (21 to 22 atoms): 319 to 923 s each on 32 vCPUs (AMD EPYC).", "PBEsol single point of a partly opened cut, in VASP, 2 runs (21 to 22 atoms): 326 to 575 s each on 32 vCPUs (AMD EPYC).", "RPBE relaxation of the crystal, in VASP (1 atoms): 33 s on 16 vCPUs (AMD EPYC).", "RPBE single point of the closed cell, in VASP, 2 runs (21 to 22 atoms): 502 to 651 s each on 32 vCPUs (AMD EPYC).", "RPBE single point of a slab, in VASP, 4 runs (21 to 22 atoms): 193 to 1,491 s each on 32 vCPUs (AMD EPYC, Intel Xeon).", "RPBE single point of a partly opened cut, in VASP, 2 runs (21 to 22 atoms): 344 to 777 s each on 32 vCPUs (AMD EPYC).", "r²SCAN+rVV10 single point of the closed cell, in VASP, 2 runs (21 to 22 atoms): 558 to 1,526 s each on 32 vCPUs (AMD EPYC, Intel Xeon).", "r²SCAN+rVV10 single point of a slab, in VASP, 4 runs (21 to 22 atoms): 526 to 2,226 s each on 32 vCPUs (AMD EPYC, Intel Xeon).", "r²SCAN+rVV10 single point of a partly opened cut, in VASP, 2 runs (21 to 22 atoms): 1,050 to 1,797 s each on 32 vCPUs (AMD EPYC).", "a search of a guest's sites under the faces on the learned potential PET-MAD (21 atoms): 65 s on 16 vCPUs (Intel Xeon).", "a search of a guest's sites in the crystal on the learned potential PET-MAD (21 atoms): 96 s on 16 vCPUs (AMD EPYC).", "r²SCAN relaxation of the crystal with its guest, in VASP, 2 runs (22 atoms): 877 to 1,202 s each on 32 vCPUs (AMD EPYC).", "r²SCAN relaxation of the crystal with its guest, from a shake, in VASP (22 atoms): 3,744 s on 32 vCPUs (AMD EPYC)."]}